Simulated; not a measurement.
{"formula": "Fr4TlBr5", "space_group": "I4", "property": "Bader charges", "method": {"name": "r²SCAN+rVV10, with Bader's analysis of the density", "program": "our DFT code", "known_error": "In our tests on over 100 crystals, our DFT code's and VASP's mean charges of an element differed by 0.01 e in the median, and by about 0.3 e at most, in perchlorates, where our DFT code's match a calculation with all the electrons."}, "notes": ["A Bader charge is not an oxidation state: in a salt it's usually smaller, and in an alloy it also counts how the atoms share the space.", "Our own script averages the atoms' charges, and gives any maximum of the density on a bond between two like atoms of a non-metal or metalloid to those atoms.", "The values leave out spin–orbit coupling.", "The remaining notes are on the crystal's structure and ground state.", "Nearly all the compounds of Fr from which the hull is built are copies of like elements' compounds, so a missing competing phase is likelier than usual.", "Without spin–orbit coupling, the gap in r²SCAN+rVV10 of a halide of Tl or Pb is typically about 10% too narrow.", "With spin–orbit coupling a gap in r²SCAN+rVV10 is usually too narrow, so it needn't be nearer the real one than the gap without."], "values": {"mean_charges_e": {"Fr": 0.84, "Tl": 0.67, "Br": -0.81}, "mean_basin_volumes_Å3": {"Fr": 45.8, "Tl": 36.9, "Br": 46.5}}, "structure": {"cell": {"a": 11.355, "c": 7.29}, "sites": [["Fr", "8c", 0.0933, 0.2993, 0], ["Tl", "2a", 0, 0, 0.5047], ["Br", "2a", 0, 0, 0.0769], ["Br", "8c", 0.095, 0.281, 0.5003]], "relaxed_in": "r²SCAN+rVV10", "starting_structure": "a guess, made by putting other elements into another crystal's structure, with its cell estimated from like compounds, by learned potentials and a fit to DFT's volumes"}, "ground_state": {"method": "r²SCAN+rVV10", "program": "our DFT code", "energy_above_hull_meV_per_atom": 60, "magnetic_order": "none"}, "notes_on_the_results": {"notes": ["The basins leave out 4% of the cell, where the density is under 0.001 electrons per bohr³."]}, "run_times": {"this_property": ["Our DFT code, r²SCAN+rVV10 single point with Bader charges (10 atoms, 96 k-points): 1.7 min on 4 vCPUs (Intel Xeon)."]}}